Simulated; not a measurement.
{"formula": "Y2GeS5", "space_group": "P2_1/c", "property": "elastic stiffness", "method": {"name": "r²SCAN, from the stresses under strains of about 1% with the atoms relaxed, at 0 K", "program": "dft", "known_error": "In our tests of r²SCAN on semiconductors and insulators without moments, the bulk modulus was typically 6% from the measured one (167 crystals), and the shear modulus 4%, mostly too high (57)."}, "notes": ["The constants are the independent ones, in Voigt's notation, with x along a and y in the plane of a and b.", "The first three moduli are a polycrystal's, as Hill's means of Reuss's and Voigt's bounds, and they give the sound speeds and the Debye temperature. The hydrostatic bulk modulus is a single crystal's, in the limit of zero pressure. The minimum conductivity is Cahill's estimate of what vibrations alone would carry in the same solid fully disordered, at high temperature, and isn't the crystal's.", "An elastically stable crystal can still have unstable vibrations.", "The remaining notes are on the crystal's structure and ground state.", "The gap in r²SCAN is typically 20 to 30% too narrow, by our tests."], "caution": "Some of these results are doubtful; see the notes after them.", "structure": {"cell": {"a": 7.361, "b": 12.427, "c": 7.683, "beta": 101.62}, "sites": [["Y", "4e", 0.1547, 0.171, 0.1404], ["Y", "4e", 0.2373, 0.5906, 0.039], ["Ge", "4e", 0.345, 0.6154, 0.5883], ["S", "4e", 0.1345, 0.1192, 0.5055], ["S", "4e", 0.1354, 0.7106, 0.6985], ["S", "4e", 0.162, 0.528, 0.3717], ["S", "4e", 0.4161, 0.0137, 0.2845], ["S", "4e", 0.4465, 0.2337, 0.9525]], "relaxed_in": "r²SCAN", "starting_structure": "a guess, made by putting other elements into another crystal's structure, and relaxing or resizing it with learned potentials"}, "values": {"bulk_modulus_GPa": 66.2, "shear_modulus_GPa": 26.2, "young_modulus_GPa": 69.4, "poisson_ratio": 0.33, "elastically_stable": true, "elastic_constants_GPa": {"C11": 98.3, "C12": 67.6, "C13": 48.1, "C22": 106, "C23": 28.8, "C33": 108, "C44": 28.4, "C55": 31.5, "C66": 35.3, "C15": -12.2, "C25": 11.2, "C35": 3.2, "C46": 0.0}, "density_g_per_cm3": 3.96, "hydrostatic_bulk_modulus_GPa": 65.5, "bulk_modulus_bounds_GPa": [65.5, 66.9], "shear_modulus_bounds_GPa": [22.1, 30.3], "universal_anisotropy_index": 1.9, "bulk_over_shear_modulus": 2.53, "young_moduli_along_x_y_z_GPa": [34.0, 45.4, 79.9], "linear_compressibilities_along_x_y_z_per_TPa": [2.32, 6.39, 6.55], "longitudinal_sound_speed_km_per_s": 5.05, "transverse_sound_speed_km_per_s": 2.57, "mean_sound_speed_km_per_s": 2.88, "debye_temperature_K": 308, "minimum_lattice_thermal_conductivity_W_per_m_K": 0.73}, "ground_state": {"method": "r²SCAN", "program": "dft", "energy_above_hull_meV_per_atom": 45, "magnetic_order": "none"}, "notes_on_the_results": {"notes": ["The crystal is so anisotropic that its polycrystal's shear modulus, and what follows from that, is only a rough guide."]}, "run_times": {"this_property": ["r²SCAN relaxation in a fixed cell for the elastic constants, 9 runs (32 atoms, 36 k-points): from 20 s (5 steps) to 93 s (7 steps) on 16 vCPUs, summing to 8.8 min."]}}